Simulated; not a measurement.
{"material": "P6₃/mmc MnSb(10-10) on P6₃/mmc SrCuAs(10-12)", "family": "metals on semiconductors and insulators", "design": {"substrate": "SrCuAs", "film": "MnSb", "fit": 1}, "method": "One abrupt interface between two stoichiometric slabs in vacuum, at 0 K, with the film strained to the substrate. Indices are on the axes of each space group's standard setting. Each crystal was relaxed beforehand in r²SCAN+rVV10 in VASP. The learned potential PET-MAD ranked its faces and endings, and with D3 chose the arrangement, and but for magnetic metals and some other magnets set the film's thinning and inner displacements and each slab's far face, which DFT holds as they are. r²SCAN+rVV10 in our DFT code (PAW, 480 eV, dipole correction) relaxed up to 6 Å on each side of the interface, and the same atoms of each slab alone, for up to three pairs of endings. The values are those of the pair with the highest work of separation less the cost of its two cuts, which is the potential's less what the bare slabs gain in DFT. Band edges are those of the unstrained bulk crystals in HSE06, plus any spin–orbit shift from r²SCAN in VASP, lined up by the atoms' potentials in each slab's middle, and followed to the interface along any field there.", "check_against_measurements": {"summary": "The barriers were compared with published measurements on 249 pairs, whatever face was measured and with a pair's two barriers related by its measured gap, and were 0.45 eV off for electrons and 0.53 for holes (root mean square), with the largest misses on wide gaps. Their differences between two substrates under one metal beat predicting none, though for electrons only narrowly without the gaps of over 5 eV, but those between two metals on one substrate didn't: they were 0.44 eV off against 0.38, though 70% of those measured at 0.2 eV or more had the right sign. The works were compared with those of 62 pairs, mostly from liquid drops on ceramics or glass and then raised by 28% (the median by which the solid metals' calculated surface energies exceed their liquids' measured surface tensions), and were 0.76 J/m² too high on average, most of all on nitrides, SiC and diamond, and their differences were worse than predicting none (1.04 against 0.54 J/m²). The dipole is unchecked. Where two metals' barriers were calculated to differ by 0.65 eV or more, the measured difference was typically a third of that, so a ranking of metals is the calculation's, and may not hold in real contacts. The 25 electron barriers that were calculated at 0.6 eV or less, with 1.5 eV or more for holes, were 0.5 eV too low on average. About a fifth of the library was added after this comparison: most of its magnets, ordered alloys and semimetals, every crystal of over 24 atoms, and those with Pr, Nd or a noble gas. Eleven electron barriers with those metals, seven of them Cr's, were then 0.77 eV off, or 0.43 without Cr on BN, which was 2.2 eV too low. Three more were stopped unfinished.", "properties": {"electron barrier": {"bar": "missed, with an error in a change of substrate of 0.63 eV, against a bar of 0.40 and 1.31 for predicting no change", "least_change_taken_as_resolved": "0.65 eV"}, "hole barrier": {"bar": "missed, with an error in a change of substrate of 0.80 eV, against a bar of 0.40 and 1.71 for predicting no change", "least_change_taken_as_resolved": "0.8 eV"}}, "failed": {"a barrier's change between two metals on one substrate": "an error of 0.44 eV, against a bar of 0.40 and 0.38 for predicting no change", "work of separation": "an error in a change of 1.04 J/m², against a bar of 0.45 and 0.54 for predicting no change"}}, "known_limit": "Against measurements of liquid metals on crystals with a gap, this method's works of separation did worse than predicting no change. They are those of ideal, clean faces, and can be many times the measured ones, above all on diamond, SiC and nitrides.", "warnings": ["r²SCAN often makes a magnetic metal's moments too large, as it may MnSb's.", "Nothing tests how far the two crystals would react in time, or whether this interface could be grown. Other faces, endings or oxygen contents can give very different values."], "caution": "Some of these results are doubtful; see the notes after them.", "substrate": {"formula": "SrCuAs", "space_group": "P6_3/mmc", "lattice_lengths_A": [4.242, 4.242, 8.512], "face": "(10-12)", "cells_in_the_ending": 1, "outer_planes_before_relaxing": "CuAs, Sr₂ at 0.5 Å, CuAs at 0.9 Å, CuAs at 2.8 Å", "on_the_relaxed_bare_face": "each element's outermost atom lies at a depth of 0.0 Å for As, 0.1 Å for Cu and 0.2 Å for Sr", "hse06_gap_eV": 0.52, "r2scan_rvv10_gap_without_spin_orbit_coupling_eV": 0.11, "spin_orbit_coupling_included": true, "bare_ionisation_energy_eV": 3.25, "bare_electron_affinity_eV": 2.73}, "film": {"formula": "MnSb", "space_group": "P6_3/mmc", "lattice_lengths_A": [4.125, 4.125, 5.763], "face": "(10-10)", "cells_in_the_ending": 1, "outer_planes_before_relaxing": "Sb, Mn₂ at 1.2 Å, Sb at 2.4 Å", "on_the_relaxed_bare_face": "each element's outermost atom lies at a depth of 0.0 Å for Sb and 1.2 Å for Mn", "note": "The lattice lengths are the unstrained crystal's, and the bare levels the strained film's.", "bare_work_function_eV": 4.69}, "fit": "2 cells of MnSb(10-10) on 1 of SrCuAs(10-12), with [1-210] along [1-210], in 47.7 Å² and 80 atoms; the film is strained by +2.8% and −2.4% in the plane and −0.2% along its normal", "values": {"electron_barrier_eV": 0.56, "hole_barrier_eV": -0.04, "work_of_separation_J_per_m2": 0.85, "shortest_distance_across_A": 2.59, "interface_dipole_eV": 1.4}, "standard_errors": {"electron_barrier_eV": 0.2, "hole_barrier_eV": 0.2, "interface_dipole_eV": 0.2}, "definitions": {"electron_barrier_eV": "The substrate's conduction edge less the Fermi level.", "hole_barrier_eV": "The Fermi level less the substrate's valence edge.", "work_of_separation_J_per_m2": "The energy to part the interface into two relaxed slabs, with the film still strained.", "shortest_distance_across_A": "The shortest distance between an atom of the substrate and one of the film.", "interface_dipole_eV": "How far joining raises the film's levels against the substrate's, from where a common vacuum level puts them.", "standard_errors": "Rough allowances for tied endings, a field in a slab, charge in r²SCAN's bands or a semimetal's gap on the k-mesh. They aren't statistical, and leave out the method's own error."}, "search": ["the learned potential PET-MAD, with D3's dispersion, relaxed 32 placings, and has a work of separation of 1.41 J/m² for this one", "SrCuAs ends, before relaxing and in one cell of its face, in CuAs, Sr₂ at 0.5 Å, CuAs at 0.9 Å, CuAs at 2.8 Å", "MnSb ends, before relaxing and in one cell of its face, in Sb, Mn₂ at 1.2 Å, Sb at 2.4 Å", "the potential has no spin, and was given V in place of Mn", "in the search, magnetic MnSb kept its bulk's structure throughout"], "other_endings": [], "bonding": "shortest distance across 2.59 Å (Mn–As, the film's atom first); contacts within 1.17 times their covalent radii and 0.7 Å of both atoms' shortest: Mn–As 4.2 per nm² at 2.59–2.67 Å, Sb–Cu 2.1 per nm² at 2.84 Å, Sb–Sr 8.4 per nm² at 3.18–3.27 Å", "magnetism": ["bulk MnSb is ferromagnetic, with 3.8 µB on Mn and 3.7 µB for each formula unit, which came lowest from 6 collinear starts in VASP's r²SCAN before it was relaxed, by 80 meV for each magnetic atom; longer and non-collinear orders weren't tried, and the real crystal's may differ", "in our DFT code's spheres, which differ from VASP's, its magnetic atoms nearest the interface have 3.8 to 4.0 µB on Mn, against 3.9 µB on Mn at the bare face; inside the slab they have 3.8 µB on Mn", "with spins started as in the bulk, the joined cell has 59.3 µB, and its parts 59.3"], "moments_of_the_structures_atoms_bohr_magnetons": [-0.0, -0.0, -0.0, -0.0, -0.0, -0.0, -0.0, -0.0, -0.0, -0.0, -0.0, -0.0, -0.0, -0.0, -0.0, -0.0, -0.0, -0.0, -0.0, -0.0, 0.0, -0.0, -0.0, -0.0, -0.0, -0.0, -0.0, -0.0, -0.0, -0.0, -0.0, -0.0, 0.0, 0.0, -0.0, -0.0, -0.0, -0.0, 0.0, -0.0, -0.0, -0.0, -0.02, -0.01, 0.0, 0.0, -0.01, -0.05, -0.25, 3.98, 3.98, -0.17, -0.18, 3.79, 3.79, -0.17, -0.16, 3.8, 3.83, -0.16, -0.16, 3.75, 3.79, -0.1, -0.25, 3.99, 3.99, -0.17, -0.16, 3.79, 3.79, -0.16, -0.17, 3.76, 3.73, -0.16, -0.2, 3.95, 3.85, -0.13], "structure": {"cell_A": [[4.242, 0.0, 0.0], [0.0, 11.245, 0.0], [0.0, 0.0, 48.0]], "symbols": "Cu As Sr Sr Cu As Cu As Sr Sr Cu As Cu As Sr Sr Cu As Cu As Sr Sr Cu As Cu As Sr Sr Cu As Cu As Sr Sr Cu As Cu As Sr Sr Cu As Cu As Sr Sr Cu As Sb Mn Mn Sb Sb Mn Mn Sb Sb Mn Mn Sb Sb Mn Mn Sb Sb Mn Mn Sb Sb Mn Mn Sb Sb Mn Mn Sb Sb Mn Mn Sb", "substrate_atoms": 48, "positions_from_the_learned_potential_A": [[2.12, 2.64, 6.76], [4.24, 8.1, 6.58], [2.12, 5.86, 6.8], [4.24, 11.2, 6.98], [2.12, 8.89, 7.39], [4.24, 3.28, 7.3], [4.24, 4.89, 9.18], [2.12, 10.56, 9.24], [4.24, 8.09, 9.71], [2.12, 2.48, 9.77], [4.24, 0.08, 10.16], [2.12, 5.66, 10.13], [2.12, 7.28, 12.01], [4.24, 1.65, 12.01], [2.12, 10.49, 12.47], [0.0, 4.87, 12.47], [2.12, 2.45, 12.94], [0.0, 8.08, 12.94], [4.24, 9.68, 14.79], [2.12, 4.05, 14.79], [0.0, 1.64, 15.25], [2.12, 7.27, 15.25], [0.0, 4.85, 15.72], [2.12, 10.48, 15.72], [2.12, 0.83, 17.57], [4.24, 6.45, 17.57], [2.12, 4.04, 18.04], [0.0, 9.67, 18.04], [2.12, 7.25, 18.5], [0.0, 1.63, 18.5], [4.24, 3.23, 20.35], [2.12, 8.86, 20.35], [0.0, 6.44, 20.82], [2.12, 0.82, 20.82], [0.0, 9.66, 21.28], [2.12, 4.03, 21.28], [2.13, 5.67, 23.04], [0.0, 11.24, 23.23], [2.12, 8.79, 23.48], [0.01, 3.27, 23.73], [2.12, 1.08, 23.84], [0.0, 6.54, 24.0], [0.01, 7.86, 26.25], [2.13, 2.58, 25.98], [2.14, 10.87, 26.13], [2.13, 5.56, 26.07], [0.01, 2.48, 27.34], [2.13, 8.28, 27.48], [2.13, 2.69, 41.42], [0.01, 4.1, 40.23], [0.01, 1.29, 40.23], [2.13, 11.13, 39.04], [0.01, 2.69, 37.86], [2.13, 4.1, 36.67], [2.13, 1.29, 36.67], [0.01, 11.13, 35.48], [2.13, 2.69, 34.29], [0.01, 4.1, 33.1], [0.01, 1.29, 33.1], [2.13, 11.13, 31.92], [0.01, 2.69, 30.73], [2.13, 4.1, 29.54], [2.13, 1.29, 29.54], [0.01, 11.13, 28.35], [2.13, 8.32, 41.42], [0.01, 9.72, 40.23], [0.01, 6.91, 40.23], [2.13, 5.5, 39.04], [0.01, 8.32, 37.86], [2.13, 9.72, 36.67], [2.13, 6.91, 36.67], [0.01, 5.5, 35.48], [2.13, 8.32, 34.29], [0.01, 9.72, 33.1], [0.01, 6.91, 33.1], [2.13, 5.5, 31.92], [0.01, 8.32, 30.73], [2.13, 9.72, 29.54], [2.13, 6.91, 29.54], [0.01, 5.5, 28.35]], "relaxed_positions_A": [[2.12, 2.64, 6.76], [4.24, 8.1, 6.58], [2.12, 5.86, 6.8], [4.24, 11.2, 6.98], [2.12, 8.89, 7.39], [4.24, 3.28, 7.3], [4.24, 4.89, 9.18], [2.12, 10.56, 9.24], [4.24, 8.09, 9.71], [2.12, 2.48, 9.77], [4.24, 0.08, 10.16], [2.12, 5.66, 10.13], [2.12, 7.28, 12.01], [4.24, 1.65, 12.01], [2.12, 10.49, 12.47], [0.0, 4.87, 12.47], [2.12, 2.45, 12.94], [0.0, 8.08, 12.94], [4.24, 9.68, 14.79], [2.12, 4.05, 14.79], [0.0, 1.64, 15.25], [2.12, 7.27, 15.25], [0.0, 4.85, 15.72], [2.12, 10.48, 15.72], [2.12, 0.83, 17.57], [4.24, 6.45, 17.57], [2.12, 4.04, 18.04], [0.0, 9.67, 18.04], [2.12, 7.25, 18.5], [0.0, 1.63, 18.5], [4.24, 3.23, 20.35], [2.12, 8.86, 20.35], [0.0, 6.44, 20.82], [2.12, 0.82, 20.82], [0.0, 9.66, 21.28], [2.12, 4.03, 21.28], [2.12, 5.63, 23.13], [-0.0, 11.18, 23.2], [2.12, 8.76, 23.61], [0.0, 3.24, 23.59], [2.12, 0.9, 23.85], [0.0, 6.48, 24.09], [0.0, 7.89, 26.3], [2.12, 2.6, 25.68], [2.14, 11.02, 26.41], [2.13, 5.49, 26.27], [0.0, 2.36, 26.79], [2.12, 8.29, 27.42], [2.13, 2.78, 41.68], [0.01, 4.19, 40.49], [0.01, 1.38, 40.49], [2.13, 11.21, 39.3], [0.01, 2.78, 38.11], [2.13, 4.19, 36.93], [2.13, 1.38, 36.93], [0.01, 11.21, 35.74], [2.13, 2.78, 34.55], [0.01, 4.2, 33.38], [0.01, 1.36, 33.37], [2.13, 11.12, 32.21], [0.01, 2.79, 31.0], [2.13, 4.18, 29.97], [2.13, 1.41, 29.96], [0.01, 11.52, 28.72], [2.13, 8.4, 41.68], [0.01, 9.81, 40.49], [0.01, 7.0, 40.49], [2.13, 5.59, 39.3], [0.01, 8.4, 38.11], [2.13, 9.81, 36.93], [2.13, 7.0, 36.93], [0.01, 5.59, 35.74], [2.13, 8.4, 34.55], [0.01, 9.78, 33.36], [0.01, 7.02, 33.36], [2.13, 5.68, 32.23], [0.01, 8.39, 30.91], [2.13, 9.8, 29.62], [2.13, 6.97, 29.65], [0.01, 5.32, 28.75]], "largest_force_eV_per_A": 0.05}, "notes_on_the_results": {"warnings": ["The Fermi level has reached r²SCAN's own valence band, whose carriers hold it back, so the barriers are less sure. The edges are read just behind the relaxed atoms.", "A negative barrier's size isn't reliable, since the edges were corrected after the charge had settled, and the k-mesh misses the band's extremum. It means that there is little or no barrier, and that the other is about the gap.", "The joined cell has rearranged, moving an atom of Sr in SrCuAs by 2.1 Å, and another search could end elsewhere."]}, "run_times": ["structure search with the learned potential PET-MAD and D3 (80 atoms): 115 s on 16 vCPUs (Intel Xeon).", "r²SCAN+rVV10 potentials and edges of a bulk crystal in our DFT code (6 atoms): 8 s on 16 vCPUs (AMD EPYC).", "HSE06 band edges of a bulk crystal in our DFT code (6 atoms): 10 s on 16 vCPUs (AMD EPYC).", "r²SCAN+rVV10 relaxation of a slab in our DFT code, 3 runs (32 to 80 atoms): 90 to 1,557 s each on 16 vCPUs (Intel Xeon).", "r²SCAN+rVV10 single point of a slab in our DFT code (80 atoms): 265 s on 60 vCPUs (AMD EPYC).", "r²SCAN+rVV10 single point of a slab in our DFT code, 2 runs (32 to 48 atoms): 96 to 135 s each on 16 vCPUs (Intel Xeon)."]}